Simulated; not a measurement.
{"reaction": "SiHCl3 + CH3CH2OH → SiHCl2OCH2CH3 + HCl", "what": "Protolysis in the gas: the CH3CH2O of CH3CH2OH takes the place of Cl on Si, and that leaves with its H.", "about": "One reaction of two uncharged molecules in the gas. The first is a precursor for atomic layer or chemical vapour deposition, a fragment of one or the product of its earlier exchanges, and the other a co-reactant, etchant, by-product or radical that it may meet. Such reactions run where doses overlap, and are only analogues of those on a surface. The reaction was listed by rule, so the same pair may react faster in another way, and its molecules may never have been made. Each is taken as a monomer, though some, such as BH3 and many of Al's, dimerise. Formulas show which atoms are joined, and no multiple bonds.", "method": {"program": "PySCF 2.15.1, in Gaussian basis sets with density fitting. Elements beyond Kr have scalar-relativistic core potentials, and lighter ones no relativity.", "search": "The learned potential OrbMol-v2 searched each molecule's shapes, conformers and spins. It sought the path from random guesses with the bonds half made, and by drawing the free molecules together, and followed each saddle down on both sides. Isomers of one complex are taken to interconvert freely.", "structures": "The lowest few forms of each molecule and the lowest path's saddles were relaxed in ωB97X-D3(BJ), in def2-TZVP with def2-SVP on C and H. So were that path's intermediates, and the reactants' complex and the deepest one where the potential binds them by over 34 kJ/mol, in one whole spin. That functional also gave the harmonic vibrations (by finite differences), the dipoles, the Mayer bond orders and the Hirshfeld charges, whose free atoms are spherical, spin-restricted Hartree–Fock ones.", "energies": "Single points on those structures in def2-TZVPD, with no counterpoise correction. ωB97M-V is the main method, and each molecule has the spin that is lowest in it. Open shells are unrestricted, and so is a singlet saddle, pair's complex or molecule with a partly filled d shell, where ωB97X-D3(BJ) finds that lower. Those states were tested for stability only in that functional, from which the others start. The d⁰ molecules of Cr, Ru and Os were tested too, unless a doubt says otherwise, but are taken as open shells only where all four functionals prefer that by 8 kJ/mol or more, since exact exchange favours it. Other singlet molecules are restricted and untested. r²SCAN has no exact exchange, and usually puts barriers too low. Spin–orbit coupling is left out, but for the levels of free O, OH and halogen atoms, which are from separate first-order PBE0 runs in our DFT code.", "CCSD(T)": "On restricted Hartree–Fock orbitals with a frozen core, in def2-TZVPP, plus MP2's change on going to def2-QZVPP. It isn't extrapolated to a complete basis. Transition metals' outer s and p shells, and the d shells of Ga to Br and In to I, are correlated in these valence bases with no counterpoise correction, which overbinds their saddles and complexes (by up to 26 kJ/mol, or 39%, in a few tests in MP2).", "thermal_terms": "Ideal gases at 1 bar, of rigid rotors with unscaled harmonic vibrations, each in one conformer. The entropy of modes under about 100 cm⁻¹ is damped by Grimme's formula. All the methods share these terms.", "rates": "Transition-state theory from the free reactants over each saddle, with Eckart's tunnelling. That is in series with their meeting, as hard spheres 5 Å across, and with the products' parting, by detailed balance with such a meeting (or for a single product, with its falling apart at kT/h). They're forward rates, in the limit of high pressure, with any complex in a steady state. An error of 10 kJ/mol changes one eightfold at 300 °C. The shared entropies' error can be tenfold too, and isn't in the spread."}, "known_errors": ["Against measurements on small molecules, ωB97M-V missed three of our five marks. Its reaction enthalpies are off by 7 kJ/mol on average (8%) in 27 cases with no transition metal, which passed, and by 20 (24%) in 14 with one, which missed. Its 16 rates of abstraction are off threefold on average, which passed. Its 12 other rates are off twentyfold, and their changes between like cases by 106%, which missed. The worst are its only two of transition metals: Ti(NMe2)4 with NH3 is ten million times too slow, for no known reason, and Fe(CO)4 with H2, which changes spin, 20,000 times too fast. Its 20 activation energies are off by 7 kJ/mol (42%), which missed. In that order CCSD(T), which lacks that Ti case, is off by 6%, 16%, elevenfold, eightfold and 21%. Four more cases have no calculated rate. Nearly all the rates are of silanes and germanes, and none is of Mo, W, Ru, Rh or Ir, nor of an exchange between centres, a silylation, an addition to an oxo or a transfer of O.", "In 47 random cases with a rate, most of them small, a separate search from other random starts gave one over ten times higher in 1 (2%), by 300,000 times, and over ten times lower in 2.", "DFT refines only the potential's lowest saddle for a stage, unless that fails. "], "molecules": {"SiHCl3": {"spin": "singlet", "reacting_bonds": ["Si–Cl 2.03 Å, order 1.22"], "charges_e": ["Si +0.35"], "dipole_D": 0.83, "symmetry_number": 3}, "CH3CH2OH": {"spin": "singlet", "reacting_bonds": ["H–O 0.96 Å, order 0.98"], "dipole_D": 1.66, "symmetry_number": 1}, "SiHCl2OCH2CH3": {"spin": "singlet", "reacting_bonds": ["Si–O 1.61 Å, order 1.26"], "charges_e": ["Si +0.41"], "dipole_D": 1.67, "symmetry_number": 1}, "HCl": {"spin": "singlet", "reacting_bonds": ["H–Cl 1.28 Å, order 0.99"], "dipole_D": 1.26, "symmetry_number": 1}}, "reaction_enthalpy_at_298_K_kJ_mol": {"ωB97M-V": -28.7, "PW6B95-D3(BJ)": -26.1, "PBE0-D3(BJ)": -22.3, "r²SCAN-D4": -27.4, "CCSD(T)": -31.2, "range": "8.9 kJ/mol, 33% of their mean size", "signs": "agree"}, "of_which_zero_point_kJ_mol": -9.0, "reaction_entropy_at_298_K_J_mol_K": -16.9, "ωB97M-V_reaction_free_energy_at_1_bar_kJ_mol": {"100 °C": -21.8, "200 °C": -19.2, "300 °C": -16.7, "400 °C": -14.1}, "paths": [{"whole_spin": "singlet", "tries": 264, "path": "The lowest found. A lower one may exist.", "stages": [{"saddle_between": "the reactants' complex and the products' complex, by descents in DFT", "imaginary_mode_cm-1": "246i", "enthalpy_over_the_free_reactants_at_298_K_kJ_mol": {"ωB97M-V": 40.2, "PW6B95-D3(BJ)": 41.4, "PBE0-D3(BJ)": 37.2, "r²SCAN-D4": 34.0, "CCSD(T)": 47.4, "range": "13.4 kJ/mol, 33% of their mean size", "signs": "agree"}, "of_which_zero_point_kJ_mol": -0.9, "entropy_at_298_K_J_mol_K": -174.5, "parting": ["Si–Cl 2.59 Å, order 0.50", "H–O 1.08 Å, order 0.62"], "forming": ["Si–O 1.75 Å, order 0.84", "H–Cl 1.72 Å, order 0.38"], "charge_on_the_first_reactants_atoms_e": -0.25, "structure_Å": "Cl 0.00 0.00 0.00; Si 1.16 -1.34 -0.98; H 0.68 -2.70 -1.19; Cl 1.12 -0.58 -2.93; Cl 1.86 -2.34 1.30; C 3.42 1.28 -0.60; H 4.16 2.02 -0.91; H 3.42 1.23 0.50; H 2.43 1.61 -0.94; C 3.78 -0.06 -1.21; H 3.71 -0.06 -2.30; H 4.78 -0.40 -0.91; O 2.88 -1.12 -0.76; H 2.94 -1.53 0.24"}]}], "rates": {"°C": [100, 200, 300, 400], "log10_rate_constant_cm3_per_molecule_and_s": {"ωB97M-V": [-21.2, -19.9, -19.1, -18.4], "PW6B95-D3(BJ)": [-21.4, -20.1, -19.2, -18.5], "PBE0-D3(BJ)": [-20.8, -19.6, -18.8, -18.2], "r²SCAN-D4": [-20.4, -19.2, -18.5, -17.9], "CCSD(T)": [-22.2, -20.7, -19.7, -19.0], "range": [1.8, 1.5, 1.2, 1.1]}, "ωB97M-V_log10_chance_per_collision": [-11.8, -10.6, -9.7, -9.1], "ωB97M-V_limited_at_300_°C_by": "a saddle", "ωB97M-V_tunnelling_factor_at_the_highest_saddle": [1.0, 1.0, 1.0, 1.0]}, "doubts": ["Some of these results are doubtful; see the notes after them."], "notes_on_the_results": {"doubts": ["On the potential the singlet saddle's descent towards the reactants stops in a strained form, about 31 kJ/mol over them. The way between the two wasn't sought, so the barrier may be higher."]}, "run_times": ["search over shapes, conformers and spins, with the learned potential OrbMol-v2, 4 runs (2 to 12 atoms): 10 to 41 s each on 4 vCPUs (AMD EPYC, Intel Xeon).", "ωB97X-D3(BJ) relaxations and vibrations, and single points in four functionals, in PySCF, 2 runs (5 to 12 atoms): 83 to 461 s each on 8 vCPUs (AMD EPYC, Intel Xeon).", "ωB97X-D3(BJ) relaxations and vibrations, and single points in four functionals, in PySCF, 2 runs (2 to 9 atoms): 8 to 112 s each on 4 vCPUs (AMD EPYC, Intel Xeon).", "search for a reaction's path, with the learned potential OrbMol-v2, 2 runs (14 atoms): 349 to 664 s each on 16 vCPUs (AMD EPYC).", "ωB97X-D3(BJ) saddle search and vibrations, and single points in four functionals, in PySCF (14 atoms): 1,558 s on 8 vCPUs (Intel Xeon).", "CCSD(T) in a triple-zeta basis, and MP2 in that and a quadruple-zeta one, in PySCF, 2 runs (12 to 14 atoms): 545 to 1,668 s each on 16 vCPUs (AMD EPYC).", "CCSD(T) in a triple-zeta basis, and MP2 in that and a quadruple-zeta one, in PySCF, 3 runs (2 to 9 atoms): 4 to 143 s each on 4 vCPUs (AMD EPYC, Intel Xeon)."]}